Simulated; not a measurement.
{"material": "amorphous Si₆₀Al₂₆Y₈La₆ oxynitride with 6% N", "family": "silicate, aluminate and oxynitride glasses", "design": {"Al": 26, "Mg": 0, "Sr": 0, "La": 6, "Y": 8, "Sc": 0, "Ta": 0, "Ti": 0, "nitrogen": 6}, "nominal_atomic_percent": {"Si": 21.84, "Al": 9.46, "Y": 2.91, "La": 2.18, "O": 59.79, "N": 3.82}, "method": "One small cell of this glass, which a learned potential quenched from the melt. r²SCAN in the DFT code relaxed the atoms without spin, in a cell whose volume the potential had set, and HSE06 was run on the result. A gap lies between a cell's highest filled and lowest empty levels at Γ, so tail and defect states count. The formation energy is from the elements' crystals and O₂ and N₂ molecules, with no correction. The quench is many orders of magnitude faster than any real melt's, and the glass has no hydrogen or pores, so a deposited film may be denser or lighter. This composition may crystallise, unmix or lose nitrogen when it is really melted.", "check_against_measurements": "None of these values has been checked against measurements.", "atoms_in_the_cell": {"Al": 7, "La": 2, "N": 3, "O": 46, "Si": 17, "Y": 2}, "shows_crystalline_order": false, "formation_energy_ev_per_atom": -2.93, "r2scan_gap_ev": 4.177, "hse06_gap_ev": 5.183, "relaxation": {"converged": true, "steps": 9, "energy_change_ev": -0.136, "largest_force_left_ev_per_angstrom": 0.047}, "structure_from_the_learned_potential": {"cubic_cell_side_angstrom": 10.23, "positions_angstrom": {"Al": [[7.342, 6.303, 3.05], [8.391, 3.011, 0.251], [8.785, 8.791, 9.957], [5.48, 2.215, 6.896], [8.15, 3.743, 7.933], [2.794, 7.162, 4.853], [2.344, 2.804, 8.162]], "La": [[5.613, 9.02, 5.835], [0.884, 9.409, 2.596]], "N": [[2.967, 5.694, 3.738], [6.647, 0.538, 2.938], [8.276, 4.54, 9.531]], "O": [[5.72, 5.703, 2.712], [7.79, 7.215, 9.64], [2.025, 3.133, 9.814], [4.041, 2.954, 7.532], [2.93, 3.086, 4.25], [9.02, 9.684, 3.627], [3.125, 6.867, 6.524], [1.244, 8.794, 7.448], [9.939, 2.486, 0.817], [0.029, 6.241, 10.029], [0.405, 0.765, 5.013], [1.794, 4.214, 7.19], [2.587, 7.329, 9.946], [9.326, 8.85, 6.049], [7.026, 3.048, 4.174], [3.506, 9.414, 1.174], [7.093, 2.689, 1.335], [6.746, 3.613, 6.694], [4.584, 1.653, 1.652], [0.767, 4.521, 4.733], [7.813, 0.758, 5.391], [6.338, 0.555, 0.088], [6.283, 7.885, 7.551], [3.408, 9.561, 8.858], [8.281, 9.224, 1.314], [4.524, 7.486, 4.363], [0.238, 6.415, 6.555], [5.577, 5.676, 8.701], [8.371, 6.002, 1.69], [1.532, 3.841, 2.178], [6.04, 0.8, 7.715], [1.211, 7.37, 1.95], [5.347, 1.447, 5.28], [7.718, 5.528, 4.629], [5.221, 7.949, 10.0], [5.238, 4.945, 5.16], [7.088, 8.035, 3.424], [0.297, 8.763, 10.215], [9.419, 3.996, 6.81], [7.929, 2.169, 8.86], [3.435, 9.796, 6.265], [1.313, 8.126, 4.819], [1.938, 1.288, 1.395], [8.229, 9.816, 8.723], [1.961, 1.179, 7.571], [3.0, 0.195, 3.404]], "Si": [[7.647, 9.367, 2.753], [6.191, 1.395, 1.474], [9.252, 10.22, 5.17], [1.282, 2.775, 0.968], [3.713, 8.518, 10.055], [0.487, 7.987, 6.25], [0.49, 4.794, 6.328], [3.371, 0.647, 1.905], [6.194, 7.126, 8.952], [2.477, 9.83, 7.585], [1.068, 7.351, 0.358], [2.036, 4.294, 3.683], [6.797, 4.337, 5.133], [8.674, 5.897, 0.118], [4.626, 5.892, 3.843], [6.716, 1.487, 4.366], [7.13, 0.718, 8.898]], "Y": [[4.079, 5.235, 7.252], [2.523, 1.319, 5.202]]}}, "structure_relaxed_by_dft": {"cubic_cell_side_angstrom": 10.23, "positions_angstrom": {"Al": [[7.326, 6.248, 3.026], [8.409, 3.021, 0.261], [8.813, 8.816, 9.957], [5.448, 2.18, 6.895], [8.121, 3.765, 7.942], [2.795, 7.15, 4.807], [2.307, 2.785, 8.147]], "La": [[5.501, 8.926, 5.82], [0.799, 9.494, 2.512]], "N": [[2.946, 5.655, 3.726], [6.703, 0.525, 2.952], [8.32, 4.551, 9.542]], "O": [[5.722, 5.613, 2.682], [7.836, 7.238, 9.649], [2.008, 3.17, 9.792], [3.99, 2.904, 7.479], [2.834, 3.024, 4.128], [9.0, 9.572, 3.69], [3.301, 6.937, 6.467], [1.288, 8.755, 7.464], [9.948, 2.417, 0.785], [0.084, 6.236, 10.078], [0.362, 0.755, 5.005], [1.772, 4.186, 7.143], [2.624, 7.358, 9.99], [9.35, 8.827, 6.116], [7.036, 3.02, 4.2], [3.537, 9.469, 1.174], [7.117, 2.708, 1.361], [6.696, 3.612, 6.709], [4.626, 1.675, 1.738], [0.731, 4.539, 4.712], [7.82, 0.712, 5.429], [6.353, 0.568, 0.122], [6.349, 7.969, 7.557], [3.417, 9.583, 8.868], [8.36, 9.257, 1.336], [4.512, 7.468, 4.245], [0.286, 6.401, 6.596], [5.629, 5.726, 8.663], [8.407, 6.008, 1.695], [1.434, 3.917, 2.12], [6.021, 0.797, 7.745], [1.236, 7.447, 1.979], [5.349, 1.414, 5.279], [7.685, 5.508, 4.63], [5.247, 7.985, 9.99], [5.197, 4.937, 5.15], [7.041, 7.983, 3.352], [0.324, 8.772, 10.215], [9.377, 4.002, 6.791], [7.895, 2.195, 8.877], [3.416, 9.847, 6.289], [1.322, 8.113, 4.836], [1.988, 1.356, 1.427], [8.235, 9.858, 8.752], [1.882, 1.16, 7.597], [2.976, 0.166, 3.422]], "Si": [[7.663, 9.323, 2.759], [6.221, 1.414, 1.505], [9.249, 10.163, 5.2], [1.275, 2.798, 0.948], [3.738, 8.556, 10.072], [0.519, 7.97, 6.264], [0.464, 4.783, 6.305], [3.391, 0.677, 1.951], [6.23, 7.177, 8.941], [2.468, 9.848, 7.607], [1.103, 7.37, 0.386], [1.976, 4.282, 3.636], [6.754, 4.324, 5.134], [8.722, 5.906, 0.125], [4.606, 5.859, 3.778], [6.735, 1.452, 4.401], [7.118, 0.739, 8.915]], "Y": [[4.077, 5.23, 7.265], [2.456, 1.327, 5.199]]}}, "run_times": ["a learned potential's quench at 7 K/ps in LAMMPS, 4 melts to a run, 4 runs (399 to 401 atoms): 3,789 to 5,169 s each on 4 vCPUs (AMD EPYC).", "a learned potential's quench of 6 small cells in LAMMPS (77 atoms): 306 s on 4 vCPUs (AMD EPYC).", "r²SCAN relaxation, 6 runs (77 to 82 atoms): 21 to 100 s each on 16 vCPUs (AMD EPYC, Intel Xeon).", "r²SCAN single point, 6 runs (77 to 82 atoms): 6 to 12 s each on 16 vCPUs (AMD EPYC).", "HSE06 single point, 6 runs (77 to 82 atoms): 15 to 32 s each on 16 vCPUs (AMD EPYC, Intel Xeon)."]}